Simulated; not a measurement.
{"reaction": "NbF5 + TiCl4 → NbClF4 + TiCl3F", "what": "Exchange of ligands in the gas: F on Nb changes places with Cl on the Ti of TiCl4.", "about": "One reaction of two uncharged molecules in the gas. The first is a precursor for atomic layer or chemical vapour deposition, a fragment of one or the product of its earlier exchanges, and the other a co-reactant, etchant, by-product or radical that it may meet. Such reactions run where doses overlap, and are only analogues of those on a surface. The reaction was listed by rule, so the same pair may react faster in another way, and its molecules may never have been made. Each is taken as a monomer, though some, such as BH3 and many of Al's, dimerise. Formulas show which atoms are joined, and no multiple bonds.", "method": {"program": "PySCF 2.15.1, in Gaussian basis sets with density fitting. Elements beyond Kr have scalar-relativistic core potentials, and lighter ones no relativity.", "search": "The learned potential OrbMol-v2 searched each molecule's shapes, conformers and spins. It sought the path from random guesses with the bonds half made, and by drawing the free molecules together, and followed each saddle down on both sides. Isomers of one complex are taken to interconvert freely.", "structures": "The lowest few forms of each molecule and the lowest path's saddles were relaxed in ωB97X-D3(BJ), in def2-TZVP with def2-SVP on C and H. So were that path's intermediates, and the reactants' complex and the deepest one where the potential binds them by over 34 kJ/mol, in one whole spin. That functional also gave the harmonic vibrations (by finite differences), the dipoles, the Mayer bond orders and the Hirshfeld charges, whose free atoms are spherical, spin-restricted Hartree–Fock ones.", "energies": "Single points on those structures in def2-TZVPD, with no counterpoise correction. ωB97M-V is the main method, and each molecule has the spin that is lowest in it. Open shells are unrestricted, and so is a singlet saddle, pair's complex or molecule with a partly filled d shell, where ωB97X-D3(BJ) finds that lower. Those states were tested for stability only in that functional, from which the others start. The d⁰ molecules of Cr, Ru and Os were tested too, unless a doubt says otherwise, but are taken as open shells only where all four functionals prefer that by 8 kJ/mol or more, since exact exchange favours it. Other singlet molecules are restricted and untested. r²SCAN has no exact exchange, and usually puts barriers too low. Spin–orbit coupling is left out, but for the levels of free O, OH and halogen atoms, which are from separate first-order PBE0 runs in our DFT code.", "CCSD(T)": "On restricted Hartree–Fock orbitals with a frozen core, in def2-TZVPP, plus MP2's change on going to def2-QZVPP. It isn't extrapolated to a complete basis. Transition metals' outer s and p shells, and the d shells of Ga to Br and In to I, are correlated in these valence bases with no counterpoise correction, which overbinds their saddles and complexes (by up to 26 kJ/mol, or 39%, in a few tests in MP2).", "thermal_terms": "Ideal gases at 1 bar, of rigid rotors with unscaled harmonic vibrations, each in one conformer. The entropy of modes under about 100 cm⁻¹ is damped by Grimme's formula. All the methods share these terms.", "rates": "Transition-state theory from the free reactants over each saddle, with Eckart's tunnelling. That is in series with their meeting, as hard spheres 5 Å across, and with the products' parting, by detailed balance with such a meeting (or for a single product, with its falling apart at kT/h). They're forward rates, in the limit of high pressure, with any complex in a steady state. An error of 10 kJ/mol changes one eightfold at 300 °C. The shared entropies' error can be tenfold too, and isn't in the spread."}, "known_errors": ["Against measurements on small molecules, ωB97M-V missed three of our five marks. Its reaction enthalpies are off by 7 kJ/mol on average (8%) in 27 cases with no transition metal, which passed, and by 20 (24%) in 14 with one, which missed. Its 16 rates of abstraction are off threefold on average, which passed. Its 12 other rates are off twentyfold, and their changes between like cases by 106%, which missed. The worst are its only two of transition metals: Ti(NMe2)4 with NH3 is ten million times too slow, for no known reason, and Fe(CO)4 with H2, which changes spin, 20,000 times too fast. Its 20 activation energies are off by 7 kJ/mol (42%), which missed. In that order CCSD(T), which lacks that Ti case, is off by 6%, 16%, elevenfold, eightfold and 21%. Four more cases have no calculated rate. Nearly all the rates are of silanes and germanes, and none is of Mo, W, Ru, Rh or Ir, nor of an exchange between centres, a silylation, an addition to an oxo or a transfer of O.", "DFT refines only the potential's lowest saddle for a stage, unless that fails. "], "molecules": {"NbF5": {"spin": "singlet", "reacting_bonds": ["Nb–F 1.87 Å, order 0.93"], "charges_e": ["Nb +1.16"], "dipole_D": 0.01, "symmetry_number": 6}, "TiCl4": {"spin": "singlet", "reacting_bonds": ["Ti–Cl 2.16 Å, order 1.20"], "dipole_D": 0.0, "symmetry_number": 12}, "NbClF4": {"spin": "singlet", "reacting_bonds": ["Nb–Cl 2.25 Å, order 1.12"], "charges_e": ["Nb +1.06"], "dipole_D": 0.76, "symmetry_number": 2}, "TiCl3F": {"spin": "singlet", "reacting_bonds": ["Ti–F 1.73 Å, order 1.03"], "dipole_D": 0.19, "symmetry_number": 3}}, "reaction_enthalpy_at_298_K_kJ_mol": {"ωB97M-V": 3.8, "PW6B95-D3(BJ)": 4.6, "PBE0-D3(BJ)": 4.2, "r²SCAN-D4": 3.1, "CCSD(T)": 11.1, "range": "8.0 kJ/mol, of values near zero", "signs": "agree"}, "of_which_zero_point_kJ_mol": 0.2, "reaction_entropy_at_298_K_J_mol_K": 20.1, "ωB97M-V_reaction_free_energy_at_1_bar_kJ_mol": {"100 °C": -3.7, "200 °C": -5.8, "300 °C": -7.9, "400 °C": -10.0}, "paths": [{"whole_spin": "singlet", "tries": 64, "path": "The lowest found. A lower one may exist.", "stages": [{"no_saddle_in_DFT": "On the potential the free reactants can fall together into an intermediate with both the old and the new bonds with no barrier. ωB97X-D3(BJ) single points at 22 places on that approach, from +0 to -56 kJ/mol over those molecules in their lowest spins, rise by 6 kJ/mol, so there may be a barrier of up to about that, but a search from their top found no saddle of this reaction."}, {"no_saddle_in_DFT": "On the potential the free products can fall together into an intermediate with both the old and the new bonds with no barrier. ωB97X-D3(BJ) single points at 22 places on that approach, from +0 to -54 kJ/mol over those molecules in their lowest spins, rise by 5 kJ/mol, so there may be a barrier of up to about that, but a search from their top found no saddle of this reaction."}], "lowest_complexes_found": [{"what": "an intermediate with both the old and the new bonds", "enthalpy_over_the_free_reactants_at_298_K_kJ_mol": {"ωB97M-V": -36.4, "PW6B95-D3(BJ)": -34.9, "PBE0-D3(BJ)": -28.1, "r²SCAN-D4": -33.4, "range": "8.3 kJ/mol, 25% of their mean size", "signs": "agree"}, "entropy_at_298_K_J_mol_K": -154.9, "parting": ["Nb–F 2.00 Å, order 0.48", "Ti–Cl 2.36 Å, order 0.68"], "forming": ["Nb–Cl 2.58 Å, order 0.49", "Ti–F 2.09 Å, order 0.30"], "charge_on_the_first_reactants_atoms_e": -0.03}, {"what": "the products' complex", "enthalpy_over_the_free_reactants_at_298_K_kJ_mol": {"ωB97M-V": -43.9, "PW6B95-D3(BJ)": -43.6, "PBE0-D3(BJ)": -33.9, "r²SCAN-D4": -44.1, "range": "10.2 kJ/mol, 25% of their mean size", "signs": "agree"}, "entropy_at_298_K_J_mol_K": -158.2, "parting": ["Nb–F 2.13 Å, order 0.31", "Ti–Cl 4.94 Å, order 0.00"], "forming": ["Nb–Cl 2.25 Å, order 1.17", "Ti–F 1.93 Å, order 0.48"], "other_bonds_between_the_two": ["F–Ti 2.09 Å, order 0.32"], "charge_on_the_first_reactants_atoms_e": -0.05}]}], "doubts": ["Some of these results are doubtful; see the notes after them."], "notes_on_the_results": {"doubts": ["A stage of the singlet path has no saddle in DFT, and its rate takes that stage to be no bottleneck."]}, "run_times": ["search over shapes, conformers and spins, with the learned potential OrbMol-v2, 4 runs (5 to 6 atoms): 16 to 25 s each on 4 vCPUs (AMD EPYC, Intel Xeon).", "ωB97X-D3(BJ) relaxations and vibrations, and single points in four functionals, in PySCF, 4 runs (5 to 6 atoms): 133 to 293 s each on 8 vCPUs (AMD EPYC).", "search for a reaction's path, with the learned potential OrbMol-v2 (11 atoms): 213 s on 16 vCPUs (AMD EPYC).", "ωB97X-D3(BJ) single points along a path, and a saddle search from its top, in PySCF, 2 runs (11 atoms): 3,347 to 7,921 s each on 16 vCPUs (AMD EPYC, Intel Xeon).", "ωB97X-D3(BJ) relaxation of a complex, its vibrations, and single points in four functionals, in PySCF, 2 runs (11 atoms): 1,314 to 1,931 s each on 16 vCPUs (AMD EPYC, Intel Xeon).", "CCSD(T) in a triple-zeta basis, and MP2 in that and a quadruple-zeta one, in PySCF, 4 runs (5 to 6 atoms): 345 to 579 s each on 8 vCPUs (AMD EPYC)."]}